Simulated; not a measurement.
{"formula": "FrIBr6", "space_group": "C2/m", "property": "effective masses", "method": {"name": "r²SCAN+rVV10 without spin–orbit coupling or phonons, as the bare bands' conductivity masses, averaged over each edge's carriers at 300 K", "program": "The DFT code and BoltzTraP2 26.3.1", "known_error": "In our tests against HSE06 with spin–orbit coupling, r²SCAN's mean masses were 8% off for the electrons of 12 semiconductors and 13% off for the holes of nine, which were mostly too light."}, "notes": ["A carrier's mass is the harmonic mean over directions.", "The distance to the next band is the least at one k-point, among the states within 0.1 eV of the edge.", "Spin–orbit coupling on its heavy atoms can change the masses markedly.", "Coordinates of k are in the reciprocal axes of the conventional cell.", "The remaining notes are on the crystal's structure and ground state.", "Nearly all the compounds of Fr from which the hull is built are copies of like elements' compounds, so a missing competing phase is likelier than usual.", "The gap of a halide in r²SCAN+rVV10 is typically 25 to 35% too narrow, by our tests.", "With spin–orbit coupling a gap in r²SCAN+rVV10 is usually too narrow, so it needn't be nearer the real one than the gap without."], "caution": "Some of these results are doubtful; see the notes after them.", "structure": {"cell": {"a": 9.073, "b": 11.287, "c": 6.41, "beta": 106.22}, "sites": [["Fr", "2a", 0, 0, 0], ["I", "2d", 0, 0.5, 0.5], ["Br", "4i", 0.2249, 0, 0.5818], ["Br", "8j", 0.1653, 0.3072, 0.86]], "relaxed_in": "r²SCAN+rVV10", "starting_structure": "a guess, made by putting other elements into another crystal's structure, with its cell estimated from like compounds, by learned potentials and a fit to DFT's volumes"}, "values": {"electron_mass_mₑ": 0.39, "electron_masses_by_direction_mₑ": {"at 25° from the normal to the ab plane": 0.23, "along b": 0.31, "at 5° from [10−1]": 49}, "electron_density_of_states_mass_mₑ": 2.8, "effective_density_of_conduction_states_at_300_K_per_cm3": 1.2e+20, "conduction_bottom_at": "zone-boundary point k = (0, 1, 0)", "distance_to_the_next_conduction_band_eV": 0.09, "hole_mass_mₑ": 0.64, "hole_masses_by_direction_mₑ": {"at 24° from [101]": 0.36, "along b": 0.63, "at 4° from [10−1]": 3.7}, "hole_density_of_states_mass_mₑ": 0.83, "effective_density_of_valence_states_at_300_K_per_cm3": 1.9e+19, "valence_top_at": "zone-boundary point k = (0, 1, 0)", "distance_to_the_next_valence_band_eV": 0.11}, "ground_state": {"method": "r²SCAN+rVV10", "program": "dft", "energy_above_hull_meV_per_atom": 57, "magnetic_order": "none"}, "notes_on_the_results": {"notes": ["A check of the slopes at some points suggests that the interpolation makes the electrons about 9% too heavy."]}, "run_times": {"this_property": ["r²SCAN+rVV10 single point with band energies, 6 runs (8 atoms, 36 k-points): from 16 s (bands at 63 k-points) to 47 s (bands at 320 k-points) on 16 vCPUs (Intel Xeon), summing to 2.9 min.", "BoltzTraP2, band interpolation and Boltzmann transport (8 atoms, 5 bands, 648 irreducible k-points): 36 s on 4 vCPUs (AMD EPYC).", "Together these used 49 vCPU-minutes."]}}